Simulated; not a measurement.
{"material": "P2₁3 PtAl(100) on Fm-3m CaO(100)", "family": "metals on semiconductors and insulators", "design": {"substrate": "CaO", "film": "PtAl", "fit": 1}, "method": "One abrupt interface between two stoichiometric slabs in vacuum, at 0 K, with the film strained to the substrate. Indices are on the axes of each space group's standard setting. Each crystal was relaxed beforehand in r²SCAN+rVV10 in VASP. The learned potential PET-MAD ranked its faces and endings, and with D3 chose the arrangement, and but for magnetic metals and some other magnets set the film's thinning and inner displacements and each slab's far face, which DFT holds as they are. r²SCAN+rVV10 in our DFT code (PAW, 480 eV, dipole correction) relaxed up to 6 Å on each side of the interface, and the same atoms of each slab alone, for up to three pairs of endings. The values are those of the pair with the highest work of separation less the cost of its two cuts, which is the potential's less what the bare slabs gain in DFT. Band edges are those of the unstrained bulk crystals in HSE06, plus any spin–orbit shift from r²SCAN in VASP, lined up by the atoms' potentials in each slab's middle, and followed to the interface along any field there.", "check_against_measurements": {"summary": "The barriers were compared with published measurements on 249 pairs, whatever face was measured and with a pair's two barriers related by its measured gap, and were 0.45 eV off for electrons and 0.53 for holes (root mean square), with the largest misses on wide gaps. Their differences between two substrates under one metal beat predicting none, though for electrons only narrowly without the gaps of over 5 eV, but those between two metals on one substrate didn't: they were 0.44 eV off against 0.38, though 70% of those measured at 0.2 eV or more had the right sign. The works were compared with those of 62 pairs, mostly from liquid drops on ceramics or glass and then raised by 28% (the median by which the solid metals' calculated surface energies exceed their liquids' measured surface tensions), and were 0.76 J/m² too high on average, most of all on nitrides, SiC and diamond, and their differences were worse than predicting none (1.04 against 0.54 J/m²). The dipole is unchecked. Where two metals' barriers were calculated to differ by 0.65 eV or more, the measured difference was typically a third of that, so a ranking of metals is the calculation's, and may not hold in real contacts. The 25 electron barriers that were calculated at 0.6 eV or less, with 1.5 eV or more for holes, were 0.5 eV too low on average. About a fifth of the library was added after this comparison: most of its magnets, ordered alloys and semimetals, every crystal of over 24 atoms, and those with Pr, Nd or a noble gas. Eleven electron barriers with those metals, seven of them Cr's, were then 0.77 eV off, or 0.43 without Cr on BN, which was 2.2 eV too low. Three more were stopped unfinished.", "properties": {"electron barrier": {"bar": "missed, with an error in a change of substrate of 0.63 eV, against a bar of 0.40 and 1.31 for predicting no change", "least_change_taken_as_resolved": "0.65 eV"}, "hole barrier": {"bar": "missed, with an error in a change of substrate of 0.80 eV, against a bar of 0.40 and 1.71 for predicting no change", "least_change_taken_as_resolved": "0.8 eV"}}, "failed": {"a barrier's change between two metals on one substrate": "an error of 0.44 eV, against a bar of 0.40 and 0.38 for predicting no change", "work of separation": "an error in a change of 1.04 J/m², against a bar of 0.45 and 0.54 for predicting no change"}}, "known_limit": "Against measurements of liquid metals on crystals with a gap, this method's works of separation did worse than predicting no change. They are those of ideal, clean faces, and can be many times the measured ones, above all on diamond, SiC and nitrides. Our DFT code often warns that a k-mesh, which is shifted off Γ, lacks the crystal's symmetry. For 107 bulk crystals with that warning, the HSE06 gaps were within 0.1 eV of VASP's. Its effect on the slabs is untested.", "warnings": ["Nothing tests how far the two crystals would react in time, or whether this interface could be grown. Other faces, endings or oxygen contents can give very different values."], "substrate": {"formula": "CaO", "space_group": "Fm-3m", "lattice_lengths_A": [4.793, 4.793, 4.793], "face": "(100)", "cells_in_the_ending": 1, "outer_planes_before_relaxing": "CaO, CaO at 2.4 Å", "on_the_relaxed_bare_face": "each element's outermost atom lies at a depth of 0.0 Å for Ca and 0.0 Å for O", "hse06_gap_eV": 5.31, "r2scan_rvv10_gap_without_spin_orbit_coupling_eV": 4.16, "spin_orbit_coupling_included": false, "bare_ionisation_energy_eV": 5.2, "bare_electron_affinity_eV": -0.12}, "film": {"formula": "PtAl", "space_group": "P2_13", "lattice_lengths_A": [4.869, 4.869, 4.869], "face": "(100)", "cells_in_the_ending": 1, "outer_planes_before_relaxing": "PtAl, PtAl at 0.9 Å, PtAl at 2.4 Å", "on_the_relaxed_bare_face": "each element's outermost atom lies at a depth of 0.0 Å for Al and 0.0 Å for Pt", "note": "The lattice lengths are the unstrained crystal's, and the bare levels the strained film's.", "bare_work_function_eV": 4.54}, "fit": "1 cell of PtAl(100) on 2 of CaO(100), with [001] along [001], in 23.0 Å² and 52 atoms; the film is strained by −1.6% and −1.6% in the plane and +1.6% along its normal", "values": {"electron_barrier_eV": 1.66, "hole_barrier_eV": 3.65, "work_of_separation_J_per_m2": 1.61, "shortest_distance_across_A": 1.93, "interface_dipole_eV": 2.99}, "standard_errors": {}, "definitions": {"electron_barrier_eV": "The substrate's conduction edge less the Fermi level.", "hole_barrier_eV": "The Fermi level less the substrate's valence edge.", "work_of_separation_J_per_m2": "The energy to part the interface into two relaxed slabs, with the film still strained.", "shortest_distance_across_A": "The shortest distance between an atom of the substrate and one of the film.", "interface_dipole_eV": "How far joining raises the film's levels against the substrate's, from where a common vacuum level puts them."}, "search": ["the learned potential PET-MAD, with D3's dispersion, relaxed 32 placings, and has a work of separation of 1.80 J/m² for this one", "CaO ends, before relaxing and in one cell of its face, in CaO, CaO at 2.4 Å", "PtAl ends, before relaxing and in one cell of its face, in PtAl, PtAl at 0.9 Å, PtAl at 2.4 Å", "PtAl is chiral, and the search may have laid it in either hand"], "other_endings": [], "bonding": "shortest distance across 1.93 Å (Al–O, the film's atom first); contacts within 1.17 times their covalent radii and 0.7 Å of both atoms' shortest: Al–O 4.4 per nm² at 1.93 Å, Pt–Ca 8.7 per nm² at 2.83–3.14 Å, Al–Ca 4.4 per nm² at 3.45 Å", "structure": {"cell_A": [[3.389, 3.389, 0.0], [-3.389, 3.389, 0.0], [0.0, 0.0, 43.2]], "symbols": "Ca O Ca O Ca O Ca O Ca O Ca O Ca O Ca O Ca O Ca O Ca O Ca O Ca O Ca O Ca O Ca O Pt Al Al Pt Pt Al Al Pt Pt Al Al Pt Pt Al Al Pt Pt Al Al Pt", "substrate_atoms": 32, "positions_from_the_learned_potential_A": [[-1.69, 5.08, 6.71], [-0.0, 6.78, 6.74], [0.0, 6.78, 9.08], [1.69, 1.69, 9.09], [1.69, 1.69, 11.47], [0.0, 0.0, 11.47], [0.0, 0.0, 13.87], [1.69, 1.69, 13.87], [1.69, 1.69, 16.26], [0.0, 0.0, 16.26], [-0.0, 0.0, 18.66], [1.69, 1.69, 18.66], [-1.7, 5.08, 21.03], [3.38, 3.39, 21.08], [3.37, 3.38, 23.54], [-1.69, 5.06, 23.66], [1.7, 5.08, 6.71], [-0.0, 3.39, 6.74], [0.0, 3.39, 9.08], [1.69, 5.08, 9.09], [1.69, 5.08, 11.47], [0.0, 3.39, 11.47], [0.0, 3.39, 13.87], [1.69, 5.08, 13.87], [1.69, 5.08, 16.26], [0.0, 3.39, 16.26], [-0.0, 3.39, 18.66], [1.69, 5.08, 18.66], [-1.69, 1.7, 21.03], [0.01, 3.39, 21.05], [0.04, 3.42, 23.4], [-1.69, 1.73, 23.28], [-0.22, 6.54, 36.44], [0.83, 4.24, 36.49], [-1.86, 4.85, 35.7], [-0.82, 2.51, 35.61], [1.47, 3.58, 34.01], [0.45, 5.94, 34.09], [-0.24, 1.9, 33.14], [-1.27, 4.25, 33.14], [3.19, 3.19, 31.61], [0.84, 4.23, 31.61], [-1.89, 4.89, 30.67], [-0.86, 2.54, 30.68], [1.48, 3.6, 29.16], [0.44, 5.96, 29.13], [-0.2, 1.88, 28.22], [-1.26, 4.27, 28.24], [-0.16, 6.55, 26.62], [0.85, 4.13, 26.68], [1.56, 1.56, 25.55], [-0.86, 2.48, 25.9]], "relaxed_positions_A": [[-1.69, 5.08, 6.71], [-0.0, 6.78, 6.74], [0.0, 6.78, 9.08], [1.69, 1.69, 9.09], [1.69, 1.69, 11.47], [0.0, 0.0, 11.47], [0.0, 0.0, 13.87], [1.69, 1.69, 13.87], [1.69, 1.69, 16.26], [0.0, 0.0, 16.26], [0.0, 0.0, 18.66], [1.69, 1.69, 18.66], [-1.7, 5.08, 21.04], [3.38, 3.39, 21.07], [3.36, 3.38, 23.55], [-1.7, 5.06, 23.67], [1.7, 5.08, 6.71], [-0.0, 3.39, 6.74], [0.0, 3.39, 9.08], [1.69, 5.08, 9.09], [1.69, 5.08, 11.47], [0.0, 3.39, 11.47], [0.0, 3.39, 13.87], [1.69, 5.08, 13.87], [1.69, 5.08, 16.26], [0.0, 3.39, 16.26], [0.0, 3.39, 18.66], [1.69, 5.08, 18.66], [-1.69, 1.7, 21.04], [0.0, 3.39, 21.04], [0.03, 3.42, 23.4], [-1.7, 1.71, 23.27], [-0.17, 6.53, 36.46], [0.87, 4.23, 36.51], [-1.82, 4.84, 35.72], [-0.77, 2.5, 35.63], [1.51, 3.57, 34.03], [0.49, 5.93, 34.11], [-0.2, 1.89, 33.16], [-1.23, 4.24, 33.16], [3.23, 3.18, 31.63], [0.89, 4.22, 31.63], [-1.85, 4.87, 30.69], [-0.82, 2.53, 30.71], [1.49, 3.59, 29.18], [0.47, 5.95, 29.14], [-0.2, 1.89, 28.25], [-1.25, 4.28, 28.24], [-0.18, 6.58, 26.68], [0.84, 4.16, 26.67], [1.54, 1.57, 25.59], [-0.87, 2.5, 25.93]], "largest_force_eV_per_A": 0.063}, "run_times": ["structure search with the learned potential PET-MAD and D3 (52 atoms): 76 s on 16 vCPUs (AMD EPYC).", "r²SCAN+rVV10 potentials and edges of a bulk crystal in our DFT code (2 atoms): 4 s on 16 vCPUs (AMD EPYC).", "HSE06 band edges of a bulk crystal in our DFT code (2 atoms): 9 s on 16 vCPUs (AMD EPYC).", "r²SCAN+rVV10 relaxation of a slab in our DFT code, 3 runs (20 to 52 atoms): 28 to 98 s each on 16 vCPUs (AMD EPYC).", "r²SCAN+rVV10 single point of a slab in our DFT code, 3 runs (20 to 52 atoms): 22 to 137 s each on 16 vCPUs (AMD EPYC)."]}